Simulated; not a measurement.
{"series": "Adsorption of ammonia and the methylamines on Si(100)-(2×1), with one Cl on each dimer atom, beyond DFT", "what_changes": "the number of methyl groups", "about": "These values are gathered from the members' own records, and the series may have further members that aren't given here. A pair of members is compared in the methods that have both. The methods disagree on it if two put it in opposite orders, each by more than any stated margin, and it's otherwise too close to tell if one is within that margin. Signs are counted likewise. A percentage is null where the mean size is within the margin. Agreement between methods doesn't show that they're right.", "quantities": [{"quantity": "adsorption energy, in eV", "methods_and_checks": ["Plane-wave PAW DFT, with one adsorbate in a periodic slab's cell. A learned potential proposed the poses, r²SCAN+rVV10 relaxed the best, and the other functionals took its lowest structure, which they relaxed again on metals and left as it was elsewhere, so another form may be lower in them. Each value is for the lowest structure found in which the adsorbate stays whole, counted from the clean slab and the free adsorbate, and is negative for binding. A member that reacted in every start, or in effect in its lowest structure, is missing. Reactions weren't searched for and no barrier was calculated, so a member with no remark on a lower product may be only metastable too. Members can also differ in their cell, as each one's coverage shows, and unlike surfaces in their slab's thickness and in how fully they're ended. The methods beyond DFT are single points on r²SCAN+rVV10's structures. The RPA takes the whole slab and PBEsol's orbitals, and rSE adds renormalised single excitations. A CCSD(T)-corrected value is RPA+rSE's on the slab, or failing that r²SCAN+rVV10's, plus CCSD(T)'s difference from it on a capped cluster."], "members": [{"member": "NH3", "note": "0.8 per nm²; N bonded to the surface's Si at 2.18 Å, hydrogen-bonded, reaching below the outermost atoms; in r²SCAN+rVV10 its class is unchecked against measurements; in CCSD(T) its class is unchecked against measurements", "CCSD(T)-corrected": -0.17, "RPA+rSE": -0.27, "RPA": -0.09, "r²SCAN+rVV10": -0.25, "rev-vdW-DF2": -0.21, "RPBE-D3": -0.12, "HSE06-D3": -0.26, "ωB97M-V": -0.26}, {"member": "MeNH2", "note": "0.8 per nm²; N bonded to the surface's Si at 1.97 Å, hydrogen-bonded; in r²SCAN+rVV10 its class is unchecked against measurements; in CCSD(T) its class is unchecked against measurements", "CCSD(T)-corrected": -0.39, "RPA+rSE": -0.45, "RPA": -0.25, "r²SCAN+rVV10": -0.4, "rev-vdW-DF2": -0.38, "RPBE-D3": -0.15, "HSE06-D3": -0.39, "ωB97M-V": -0.47}, {"member": "HNMe2", "note": "0.8 per nm²; no bond to the surface; in r²SCAN+rVV10 its class is unchecked against measurements; in CCSD(T) its class is unchecked against measurements", "CCSD(T)-corrected": -0.28, "RPA+rSE": -0.29, "RPA": -0.2, "r²SCAN+rVV10": -0.27, "rev-vdW-DF2": -0.24, "RPBE-D3": -0.25, "HSE06-D3": -0.26, "ωB97M-V": -0.28}], "agreement": {"margin": 0.05, "all methods": {"on_each_member's_sign": {"agree": 3, "disagree": 0}, "on_each_pair's_order": {"agree": 0, "disagree": 1, "too_close_to_tell": 2}}, "RPA+rSE against CCSD(T)-corrected": {"on_each_member's_sign": {"agree": 3, "disagree": 0}, "on_each_pair's_order": {"agree": 2, "disagree": 0, "too_close_to_tell": 1}, "mean_difference": -0.0567, "mean_absolute_difference_as_percent_of_the_mean_size": 20.2, "mean_absolute_difference_in_changes_between_members_as_percent_of_their_mean_size": 40.9}, "RPA against CCSD(T)-corrected": {"on_each_member's_sign": {"agree": 3, "disagree": 0}, "on_each_pair's_order": {"agree": 2, "disagree": 0, "too_close_to_tell": 1}, "mean_difference": 0.1, "mean_absolute_difference_as_percent_of_the_mean_size": 35.7, "mean_absolute_difference_in_changes_between_members_as_percent_of_their_mean_size": 27.3}, "r²SCAN+rVV10 against CCSD(T)-corrected": {"on_each_member's_sign": {"agree": 3, "disagree": 0}, "on_each_pair's_order": {"agree": 2, "disagree": 0, "too_close_to_tell": 1}, "mean_difference": -0.0267, "mean_absolute_difference_as_percent_of_the_mean_size": 11.9, "mean_absolute_difference_in_changes_between_members_as_percent_of_their_mean_size": 40.9}, "rev-vdW-DF2 against CCSD(T)-corrected": {"on_each_member's_sign": {"agree": 3, "disagree": 0}, "on_each_pair's_order": {"agree": 2, "disagree": 0, "too_close_to_tell": 1}, "mean_difference": 0.00333, "mean_absolute_difference_as_percent_of_the_mean_size": 10.7, "mean_absolute_difference_in_changes_between_members_as_percent_of_their_mean_size": 36.4}, "RPBE-D3 against CCSD(T)-corrected": {"on_each_member's_sign": {"agree": 3, "disagree": 0}, "on_each_pair's_order": {"agree": 1, "disagree": 1, "too_close_to_tell": 1}, "mean_difference": 0.107, "mean_absolute_difference_as_percent_of_the_mean_size": 38.1, "mean_absolute_difference_in_changes_between_members_as_percent_of_their_mean_size": 95.5}, "HSE06-D3 against CCSD(T)-corrected": {"on_each_member's_sign": {"agree": 3, "disagree": 0}, "on_each_pair's_order": {"agree": 2, "disagree": 0, "too_close_to_tell": 1}, "mean_difference": -0.0233, "mean_absolute_difference_as_percent_of_the_mean_size": 13.1, "mean_absolute_difference_in_changes_between_members_as_percent_of_their_mean_size": 50.0}, "ωB97M-V against CCSD(T)-corrected": {"on_each_member's_sign": {"agree": 3, "disagree": 0}, "on_each_pair's_order": {"agree": 2, "disagree": 0, "too_close_to_tell": 1}, "mean_difference": -0.0567, "mean_absolute_difference_as_percent_of_the_mean_size": 20.2, "mean_absolute_difference_in_changes_between_members_as_percent_of_their_mean_size": 40.9}}}]}